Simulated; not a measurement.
{"material": "P4/nmm BiOI(001) on Fddd Ag₂SeO₄(011)", "family": "junctions of semiconductors and insulators", "design": {"substrate": "Ag2SeO4", "film": "BiOI", "fit": 1}, "method": "One abrupt interface between two stoichiometric slabs in vacuum, at 0 K, with the film strained to the substrate. Indices are on the axes of each space group's standard setting. Each crystal was relaxed beforehand in r²SCAN+rVV10 in VASP. The learned potential PET-MAD ranked its faces and endings, and with D3 chose the arrangement, and but for magnetic metals and some other magnets set the film's thinning and inner displacements and each slab's far face, which DFT holds as they are. r²SCAN+rVV10 in our DFT code (PAW, 480 eV, dipole correction) relaxed up to 6 Å on each side of the interface, and the same atoms of each slab alone, for up to three pairs of endings. The values are those of the pair with the highest work of separation less the cost of its two cuts, which is the potential's less what the bare slabs gain in DFT. Band edges are those of the unstrained bulk crystals in HSE06, plus any spin–orbit shift, lined up by the atoms' potentials in each slab's middle, and followed to the interface along any field there. The spin–orbit shifts of BiOI are HSE06's own, on that build. They're how far the whole zone's edges move, against the mean potential, when the coupling is turned on. The spin–orbit shifts of Ag₂SeO₄ are from r²SCAN in VASP.", "check_against_measurements": {"summary": "The valence offsets were compared with published measurements on 103 pairs, whatever face was measured, and the conduction offsets on 40, many of them derived from measured gaps. They were 0.91 and 0.93 eV off (root mean square). Half of the valence offsets were within 0.38 eV, but 19 missed by over 1 eV, and the worst by 3.9 eV. Sorted afterwards, those with a face that is said to be made neutral by a partly filled plane, or with a warning of a field, did no better than predicting no change, and those with a gap of over 6 eV were about 1.2 eV off. The work and the dipole are unchecked. About a fifth of the library was added after this comparison: most of its magnets, ordered alloys and semimetals, every crystal of over 24 atoms, and those with Pr, Nd or a noble gas.", "properties": {"valence offset": {"bar": "missed, with a mean error in a change of 0.92 eV, against a bar of 0.35 and 1.76 for predicting no change", "least_change_taken_as_resolved": "0.95 eV"}, "conduction offset": {"bar": "missed, with a mean error in a change of 0.70 eV, against a bar of 0.35 and 1.42 for predicting no change", "least_change_taken_as_resolved": "0.95 eV"}}}, "known_limit": "Our DFT code often warns that a k-mesh, which is shifted off Γ, lacks the crystal's symmetry. For 107 bulk crystals with that warning, the HSE06 gaps were within 0.1 eV of VASP's. Its effect on the slabs is untested.", "warnings": ["Nothing tests how far the two crystals would react in time, or whether this interface could be grown. Other faces, endings or oxygen contents can give very different values."], "caution": "Some of these results are doubtful; see the notes after them.", "substrate": {"formula": "Ag2SeO4", "space_group": "Fddd", "lattice_lengths_A": [5.957, 10.39, 12.924], "face": "(011)", "cells_in_the_ending": 1, "outer_planes_before_relaxing": "Ag₂O₂, Se₂O₂ at 1.4 Å, O₂ at 1.7 Å, Ag₂O₂ at 2.9 Å", "on_the_relaxed_bare_face": "each element's outermost atom lies at a depth of 0.0 Å for O, 0.5 Å for Ag and 1.3 Å for Se", "hse06_gap_eV": 2.03, "r2scan_rvv10_gap_without_spin_orbit_coupling_eV": 0.72, "spin_orbit_coupling_included": true, "bare_ionisation_energy_eV": 7.09, "bare_electron_affinity_eV": 5.06}, "film": {"formula": "BiOI", "space_group": "P4/nmm", "lattice_lengths_A": [3.995, 3.995, 9.234], "face": "(001)", "cells_in_the_ending": 1, "outer_planes_before_relaxing": "I, Bi at 1.8 Å", "on_the_relaxed_bare_face": "each element's outermost atom lies at a depth of 0.0 Å for I, 1.8 Å for Bi and 3.0 Å for O", "note": "The lattice lengths are the unstrained crystal's, and the bare levels the strained film's.", "hse06_gap_eV": 1.89, "r2scan_rvv10_gap_without_spin_orbit_coupling_eV": 1.91, "spin_orbit_coupling_included": true, "bare_ionisation_energy_eV": 6.91, "bare_electron_affinity_eV": 5.02}, "fit": "6 cells of BiOI(001) on 2 of Ag₂SeO₄(011), with [100] along [01-1], in 98.8 Å² and 240 atoms; the film is strained by +3.8% and −0.6% in the plane and +1.1% along its normal", "values": {"valence_offset_eV": -0.8, "conduction_offset_eV": -0.95, "work_of_separation_J_per_m2": 0.39, "shortest_distance_across_A": 2.85, "interface_dipole_eV": -0.98, "alignment": "staggered (type II), with the lower conduction edge in BiOI and the higher valence edge in Ag₂SeO₄"}, "standard_errors": {}, "definitions": {"valence_offset_eV": "The film's valence edge less the substrate's.", "conduction_offset_eV": "The film's conduction edge less the substrate's.", "work_of_separation_J_per_m2": "The energy to part the interface into two relaxed slabs, with the film still strained.", "shortest_distance_across_A": "The shortest distance between an atom of the substrate and one of the film.", "interface_dipole_eV": "How far joining raises the film's levels against the substrate's, from where a common vacuum level puts them."}, "search": ["the learned potential PET-MAD, with D3's dispersion, relaxed 32 placings, and has a work of separation of 0.39 J/m² for this one", "Ag₂SeO₄ ends, before relaxing and in one cell of its face, in Ag₂O₂, Se₂O₂ at 1.4 Å, O₂ at 1.7 Å, Ag₂O₂ at 2.9 Å", "BiOI ends, before relaxing and in one cell of its face, in I, Bi at 1.8 Å"], "other_endings": [], "bonding": "shortest distance across 2.85 Å (I–Ag, the film's atom first); contacts within 1.17 times their covalent radii and 0.7 Å of both atoms' shortest: I–Ag 6.1 per nm² at 2.85–3.27 Å", "structure": {"cell_A": [[0.0, 8.291, 0.0], [-11.915, 0.0, 0.0], [0.0, 0.0, 53.76]], "symbols": "Ag Ag O O O O Se Se O O O O Ag Ag Ag Ag O O O O Se Se O O O O Ag Ag Ag Ag O O O O Se Se O O O O Ag Ag Ag Ag O O O O Se Se O O O O Ag Ag Ag Ag O O O O Se Se O O O O Ag Ag Ag Ag O O O O Se Se O O O O Ag Ag Ag Ag O O O O Se Se O O O O Ag Ag Ag Ag O O O O Se Se O O O O Ag Ag Ag Ag O O O O Se Se O O O O Ag Ag Ag Ag O O O O Se Se O O O O Ag Ag Ag Ag O O O O Se Se O O O O Ag Ag Ag Ag O O O O Se Se O O O O Ag Ag I Bi O O Bi I I Bi O O Bi I I Bi O O Bi I I Bi O O Bi I I Bi O O Bi I I Bi O O Bi I I Bi O O Bi I I Bi O O Bi I I Bi O O Bi I I Bi O O Bi I I Bi O O Bi I I Bi O O Bi I", "substrate_atoms": 168, "positions_from_the_learned_potential_A": [[-1.47, 4.5, 7.1], [-3.02, 0.35, 7.09], [-5.49, 3.71, 6.58], [-4.97, 7.86, 6.58], [-1.02, 1.06, 7.65], [-3.48, 5.21, 7.64], [-4.46, 3.87, 7.86], [-0.03, 8.02, 7.86], [-3.48, 2.54, 8.01], [-1.0, 6.69, 8.03], [-5.12, 8.18, 9.28], [-5.31, 4.03, 9.28], [-3.08, 6.81, 9.38], [-1.41, 2.66, 9.38], [-4.45, 1.82, 10.44], [-5.97, 5.96, 10.44], [-2.43, 0.47, 10.59], [-2.04, 4.62, 10.59], [-3.91, 6.1, 11.78], [-0.55, 1.95, 11.78], [-1.49, 0.58, 11.95], [-2.98, 4.73, 11.95], [-0.55, 7.51, 12.13], [-3.91, 3.36, 12.13], [-2.04, 4.85, 13.33], [-2.43, 0.71, 13.33], [-0.0, 3.54, 13.43], [-4.47, 7.69, 13.43], [-1.49, 6.81, 14.53], [-2.98, 2.66, 14.53], [-5.4, 5.5, 14.63], [-5.02, 1.35, 14.63], [-0.94, 2.84, 15.83], [-3.53, 6.99, 15.83], [-4.47, 5.62, 16.0], [-5.96, 1.47, 16.0], [-3.53, 4.25, 16.18], [-0.94, 0.11, 16.18], [-5.02, 1.6, 17.38], [-5.4, 5.74, 17.38], [-2.98, 0.29, 17.48], [-1.49, 4.43, 17.48], [-4.47, 3.55, 18.58], [-5.96, 7.7, 18.58], [-2.43, 2.24, 18.68], [-2.04, 6.39, 18.68], [-3.91, 7.88, 19.88], [-0.55, 3.73, 19.88], [-1.49, 2.36, 20.05], [-2.98, 6.51, 20.05], [-0.55, 1.0, 20.23], [-3.91, 5.14, 20.23], [-2.04, 6.63, 21.43], [-2.43, 2.49, 21.43], [-0.0, 5.32, 21.53], [-4.47, 1.18, 21.53], [-1.49, 0.3, 22.63], [-2.98, 4.44, 22.63], [-5.4, 7.28, 22.73], [-5.02, 3.13, 22.73], [-0.94, 4.62, 23.93], [-3.53, 0.48, 23.93], [-4.47, 7.4, 24.1], [-5.96, 3.26, 24.1], [-3.53, 6.03, 24.28], [-0.94, 1.89, 24.28], [-5.02, 3.38, 25.46], [-5.41, 7.53, 25.46], [-3.02, 2.05, 25.56], [-1.45, 6.2, 25.57], [-4.32, 5.31, 26.74], [-5.96, 1.14, 26.74], [-2.26, 3.97, 26.62], [-2.17, 8.13, 26.64], [-3.81, 1.4, 28.02], [-0.64, 5.53, 28.03], [-1.56, 4.15, 28.12], [-2.9, 0.01, 28.13], [-0.53, 2.88, 28.43], [-3.94, 7.04, 28.41], [-1.77, 0.16, 29.29], [-2.71, 4.31, 29.27], [-0.04, 7.03, 29.74], [-4.43, 2.89, 29.75], [-7.43, 4.5, 7.1], [-8.98, 0.35, 7.09], [-11.45, 3.71, 6.58], [-10.93, 7.86, 6.58], [-6.98, 1.06, 7.65], [-9.44, 5.21, 7.64], [-10.42, 3.87, 7.86], [-5.98, 8.02, 7.86], [-9.44, 2.54, 8.01], [-6.96, 6.69, 8.03], [-11.08, 8.18, 9.28], [-11.27, 4.03, 9.28], [-9.04, 6.81, 9.38], [-7.37, 2.66, 9.38], [-10.41, 1.82, 10.44], [-0.02, 5.96, 10.44], [-8.39, 0.47, 10.59], [-8.0, 4.62, 10.59], [-9.87, 6.1, 11.78], [-6.51, 1.95, 11.78], [-7.45, 0.58, 11.95], [-8.94, 4.73, 11.95], [-6.51, 7.51, 12.13], [-9.87, 3.36, 12.13], [-8.0, 4.85, 13.33], [-8.38, 0.71, 13.33], [-5.96, 3.54, 13.43], [-10.43, 7.69, 13.43], [-7.45, 6.81, 14.53], [-8.94, 2.66, 14.53], [-11.36, 5.5, 14.63], [-10.98, 1.35, 14.63], [-6.89, 2.84, 15.83], [-9.49, 6.99, 15.83], [-10.43, 5.62, 16.0], [0.0, 1.47, 16.0], [-9.49, 4.25, 16.18], [-6.89, 0.11, 16.18], [-10.98, 1.6, 17.38], [-11.36, 5.74, 17.38], [-8.94, 0.29, 17.48], [-7.45, 4.43, 17.48], [-10.43, 3.55, 18.58], [-11.91, 7.7, 18.58], [-8.38, 2.24, 18.68], [-8.0, 6.39, 18.68], [-9.87, 7.88, 19.88], [-6.51, 3.73, 19.88], [-7.45, 2.36, 20.05], [-8.94, 6.51, 20.05], [-6.51, 1.0, 20.23], [-9.87, 5.14, 20.23], [-8.0, 6.63, 21.43], [-8.38, 2.49, 21.43], [-5.96, 5.32, 21.53], [-10.43, 1.18, 21.53], [-7.45, 0.3, 22.63], [-8.94, 4.44, 22.63], [-11.36, 7.28, 22.73], [-10.98, 3.13, 22.73], [-6.89, 4.62, 23.93], [-9.49, 0.48, 23.93], [-10.43, 7.4, 24.1], [0.0, 3.26, 24.1], [-9.49, 6.03, 24.28], [-6.89, 1.89, 24.28], [-10.97, 3.38, 25.46], [-11.36, 7.53, 25.46], [-8.93, 2.06, 25.6], [-7.46, 6.21, 25.6], [-10.4, 5.29, 26.74], [-0.12, 1.17, 26.74], [-8.28, 4.01, 26.78], [-8.08, 8.15, 26.79], [-9.97, 1.36, 27.95], [-6.39, 5.48, 27.95], [-7.34, 4.14, 28.15], [-9.03, 8.29, 28.16], [-6.37, 2.81, 28.31], [-10.03, 6.98, 28.3], [-8.07, 0.15, 29.49], [-8.31, 4.31, 29.47], [-6.02, 7.61, 29.1], [-10.36, 3.47, 29.1], [-8.19, 0.0, 47.18], [-6.21, 6.21, 45.35], [-8.19, 6.21, 44.13], [-6.21, 8.29, 44.18], [-8.19, 8.29, 42.96], [-6.21, 6.21, 41.13], [-8.2, 8.29, 37.85], [-6.21, 6.22, 36.02], [-8.2, 6.22, 34.77], [-6.22, 8.29, 34.83], [-8.2, 8.27, 33.63], [-6.17, 6.22, 31.76], [-4.22, 0.0, 47.18], [-2.24, 6.21, 45.35], [-4.22, 6.21, 44.13], [-2.24, 8.29, 44.18], [-4.22, 8.29, 42.96], [-2.24, 6.21, 41.13], [-4.22, 8.29, 37.85], [-2.24, 6.22, 36.02], [-4.23, 6.22, 34.8], [-2.24, 8.29, 34.85], [-4.23, 8.27, 33.64], [-2.22, 6.26, 31.84], [-0.25, 0.0, 47.18], [-10.18, 6.21, 45.35], [-0.25, 6.21, 44.13], [-10.18, 8.29, 44.18], [-0.25, 8.29, 42.96], [-10.18, 6.21, 41.13], [-0.25, 8.29, 37.85], [-10.18, 6.22, 36.02], [-0.24, 6.22, 34.8], [-10.17, 8.29, 34.83], [-0.27, 8.27, 33.63], [-10.17, 6.22, 31.76], [-8.19, 4.15, 47.18], [-6.21, 2.07, 45.35], [-8.19, 2.07, 44.13], [-6.21, 4.14, 44.18], [-8.19, 4.14, 42.96], [-6.21, 2.07, 41.13], [-8.2, 4.14, 37.85], [-6.21, 2.07, 36.02], [-8.19, 2.07, 34.77], [-6.22, 4.14, 34.83], [-8.19, 4.12, 33.63], [-6.22, 2.08, 31.76], [-4.22, 4.15, 47.18], [-2.24, 2.07, 45.35], [-4.22, 2.07, 44.13], [-2.24, 4.14, 44.18], [-4.22, 4.14, 42.96], [-2.24, 2.07, 41.13], [-4.22, 4.14, 37.85], [-2.24, 2.07, 36.02], [-4.23, 2.08, 34.8], [-2.24, 4.15, 34.85], [-4.21, 4.12, 33.63], [-2.25, 2.11, 31.84], [-0.25, 4.15, 47.18], [-10.18, 2.07, 45.35], [-0.25, 2.07, 44.13], [-10.18, 4.14, 44.18], [-0.25, 4.14, 42.96], [-10.18, 2.07, 41.13], [-0.25, 4.14, 37.85], [-10.18, 2.07, 36.02], [-0.25, 2.08, 34.8], [-10.17, 4.14, 34.83], [-0.26, 4.12, 33.64], [-10.22, 2.07, 31.76]], "relaxed_positions_A": [[-1.47, 4.5, 7.1], [-3.02, 0.35, 7.09], [-5.49, 3.71, 6.58], [-4.97, 7.86, 6.58], [-1.02, 1.06, 7.65], [-3.48, 5.21, 7.64], [-4.46, 3.87, 7.86], [-0.03, 8.02, 7.86], [-3.48, 2.54, 8.01], [-1.0, 6.69, 8.03], [-5.12, 8.18, 9.28], [-5.31, 4.03, 9.28], [-3.08, 6.81, 9.38], [-1.41, 2.66, 9.38], [-4.45, 1.82, 10.44], [-5.97, 5.96, 10.44], [-2.43, 0.47, 10.59], [-2.04, 4.62, 10.59], [-3.91, 6.1, 11.78], [-0.55, 1.95, 11.78], [-1.49, 0.58, 11.95], [-2.98, 4.73, 11.95], [-0.55, 7.51, 12.13], [-3.91, 3.36, 12.13], [-2.04, 4.85, 13.33], [-2.43, 0.71, 13.33], [0.0, 3.54, 13.43], [-4.47, 7.69, 13.43], [-1.49, 6.81, 14.53], [-2.98, 2.66, 14.53], [-5.4, 5.5, 14.63], [-5.02, 1.35, 14.63], [-0.94, 2.84, 15.83], [-3.53, 6.99, 15.83], [-4.47, 5.62, 16.0], [-5.96, 1.47, 16.0], [-3.53, 4.25, 16.18], [-0.94, 0.11, 16.18], [-5.02, 1.6, 17.38], [-5.4, 5.74, 17.38], [-2.98, 0.29, 17.48], [-1.49, 4.43, 17.48], [-4.47, 3.55, 18.58], [-5.96, 7.7, 18.58], [-2.43, 2.24, 18.68], [-2.04, 6.39, 18.68], [-3.91, 7.88, 19.88], [-0.55, 3.73, 19.88], [-1.49, 2.36, 20.05], [-2.98, 6.51, 20.05], [-0.55, 1.0, 20.23], [-3.91, 5.14, 20.23], [-2.04, 6.63, 21.43], [-2.43, 2.49, 21.43], [0.0, 5.32, 21.53], [-4.47, 1.18, 21.53], [-1.49, 0.3, 22.63], [-2.98, 4.44, 22.63], [-5.4, 7.28, 22.73], [-5.02, 3.13, 22.73], [-0.94, 4.62, 23.93], [-3.53, 0.48, 23.93], [-4.47, 7.4, 24.1], [-5.96, 3.26, 24.1], [-3.53, 6.03, 24.28], [-0.94, 1.89, 24.28], [-5.03, 3.38, 25.47], [-5.4, 7.52, 25.47], [-3.01, 2.05, 25.56], [-1.46, 6.19, 25.56], [-4.37, 5.35, 26.7], [-5.95, 1.18, 26.67], [-2.33, 3.98, 26.67], [-2.12, 8.13, 26.67], [-3.81, 1.39, 28.01], [-0.65, 5.53, 28.01], [-1.57, 4.15, 28.13], [-2.89, 0.01, 28.13], [-0.54, 2.88, 28.41], [-3.92, 7.03, 28.4], [-1.8, 0.16, 29.34], [-2.67, 4.31, 29.34], [0.0, 7.12, 29.62], [-4.47, 2.97, 29.62], [-7.43, 4.5, 7.1], [-8.98, 0.35, 7.09], [-11.45, 3.71, 6.58], [-10.93, 7.86, 6.58], [-6.98, 1.06, 7.65], [-9.44, 5.21, 7.64], [-10.42, 3.87, 7.86], [-5.98, 8.02, 7.86], [-9.44, 2.54, 8.01], [-6.96, 6.69, 8.03], [-11.08, 8.18, 9.28], [-11.27, 4.03, 9.28], [-9.04, 6.81, 9.38], [-7.37, 2.66, 9.38], [-10.41, 1.82, 10.44], [-0.02, 5.96, 10.44], [-8.39, 0.47, 10.59], [-8.0, 4.62, 10.59], [-9.87, 6.1, 11.78], [-6.51, 1.95, 11.78], [-7.45, 0.58, 11.95], [-8.94, 4.73, 11.95], [-6.51, 7.51, 12.13], [-9.87, 3.36, 12.13], [-8.0, 4.85, 13.33], [-8.38, 0.71, 13.33], [-5.96, 3.54, 13.43], [-10.43, 7.69, 13.43], [-7.45, 6.81, 14.53], [-8.94, 2.66, 14.53], [-11.36, 5.5, 14.63], [-10.98, 1.35, 14.63], [-6.89, 2.84, 15.83], [-9.49, 6.99, 15.83], [-10.43, 5.62, 16.0], [0.0, 1.47, 16.0], [-9.49, 4.25, 16.18], [-6.89, 0.11, 16.18], [-10.98, 1.6, 17.38], [-11.36, 5.74, 17.38], [-8.94, 0.29, 17.48], [-7.45, 4.43, 17.48], [-10.43, 3.55, 18.58], [-11.91, 7.7, 18.58], [-8.38, 2.24, 18.68], [-8.0, 6.39, 18.68], [-9.87, 7.88, 19.88], [-6.51, 3.73, 19.88], [-7.45, 2.36, 20.05], [-8.94, 6.51, 20.05], [-6.51, 1.0, 20.23], [-9.87, 5.14, 20.23], [-8.0, 6.63, 21.43], [-8.38, 2.49, 21.43], [-5.96, 5.32, 21.53], [-10.43, 1.18, 21.53], [-7.45, 0.3, 22.63], [-8.94, 4.44, 22.63], [-11.36, 7.28, 22.73], [-10.98, 3.13, 22.73], [-6.89, 4.62, 23.93], [-9.49, 0.48, 23.93], [-10.43, 7.4, 24.1], [0.0, 3.26, 24.1], [-9.49, 6.03, 24.28], [-6.89, 1.89, 24.28], [-10.98, 3.38, 25.47], [-11.35, 7.53, 25.47], [-8.93, 2.06, 25.6], [-7.45, 6.2, 25.6], [-10.43, 5.32, 26.67], [-0.08, 1.2, 26.71], [-8.31, 4.01, 26.78], [-8.07, 8.16, 26.79], [-9.96, 1.32, 28.0], [-6.41, 5.46, 27.99], [-7.37, 4.13, 28.16], [-9.0, 8.27, 28.16], [-6.42, 2.78, 28.3], [-9.97, 6.93, 28.3], [-8.03, 0.12, 29.48], [-8.35, 4.27, 29.48], [-5.98, 7.66, 29.01], [-10.4, 3.52, 29.02], [-8.19, -0.01, 47.13], [-6.21, 6.21, 45.29], [-8.19, 6.21, 44.08], [-6.21, 8.28, 44.13], [-8.2, 8.28, 42.91], [-6.21, 6.21, 41.08], [-8.2, 8.28, 37.8], [-6.21, 6.21, 35.97], [-8.2, 6.22, 34.72], [-6.23, 8.28, 34.79], [-8.2, 8.26, 33.58], [-6.18, 6.22, 31.74], [-4.22, -0.01, 47.13], [-2.24, 6.21, 45.29], [-4.22, 6.21, 44.08], [-2.24, 8.28, 44.13], [-4.22, 8.28, 42.91], [-2.24, 6.21, 41.08], [-4.22, 8.28, 37.8], [-2.24, 6.21, 35.97], [-4.23, 6.22, 34.76], [-2.24, 8.29, 34.81], [-4.22, 8.26, 33.59], [-2.24, 6.25, 31.83], [-0.25, -0.01, 47.13], [-10.19, 6.21, 45.29], [-0.25, 6.21, 44.08], [-10.18, 8.28, 44.13], [-0.25, 8.28, 42.91], [-10.18, 6.21, 41.08], [-0.25, 8.28, 37.8], [-10.18, 6.21, 35.97], [-0.24, 6.22, 34.76], [-10.16, 8.28, 34.79], [-0.27, 8.26, 33.59], [-10.2, 6.22, 31.72], [-8.19, 4.14, 47.13], [-6.21, 2.06, 45.29], [-8.19, 2.06, 44.08], [-6.21, 4.14, 44.13], [-8.2, 4.14, 42.91], [-6.21, 2.06, 41.08], [-8.2, 4.14, 37.8], [-6.21, 2.06, 35.97], [-8.19, 2.07, 34.72], [-6.23, 4.14, 34.8], [-8.19, 4.12, 33.58], [-6.19, 2.08, 31.72], [-4.22, 4.14, 47.13], [-2.24, 2.06, 45.29], [-4.22, 2.06, 44.08], [-2.24, 4.14, 44.13], [-4.22, 4.14, 42.91], [-2.24, 2.06, 41.08], [-4.22, 4.14, 37.8], [-2.24, 2.06, 35.97], [-4.23, 2.07, 34.76], [-2.24, 4.14, 34.81], [-4.21, 4.12, 33.58], [-2.24, 2.1, 31.83], [-0.25, 4.14, 47.13], [-10.19, 2.06, 45.29], [-0.25, 2.06, 44.08], [-10.18, 4.14, 44.13], [-0.25, 4.14, 42.91], [-10.18, 2.06, 41.08], [-0.25, 4.14, 37.8], [-10.18, 2.06, 35.97], [-0.25, 2.07, 34.76], [-10.17, 4.14, 34.79], [-0.26, 4.12, 33.59], [-10.21, 2.07, 31.73]], "largest_force_eV_per_A": 0.054}, "notes_on_the_results": {"warnings": ["The comparison with measurements had no search of the whole zone, and took every spin–orbit shift from r²SCAN, so it doesn't test how the edges of BiOI are found here."]}, "run_times": ["structure search with the learned potential PET-MAD and D3 (240 atoms): 602 s on 16 vCPUs (AMD EPYC).", "r²SCAN+rVV10 potentials and edges of a bulk crystal in our DFT code, 2 runs (6 to 14 atoms): 7 s each on 16 vCPUs (AMD EPYC).", "HSE06 band edges of a bulk crystal in our DFT code, 2 runs (6 to 14 atoms): 9 to 20 s each on 16 vCPUs (AMD EPYC, Intel Xeon).", "r²SCAN+rVV10 relaxation of a slab in our DFT code, 3 runs (72 to 240 atoms): 41 to 1,728 s each on 16 vCPUs (Intel Xeon).", "r²SCAN+rVV10 single point of a slab in our DFT code, 3 runs (72 to 240 atoms): 69 to 1,101 s each on 16 vCPUs (Intel Xeon).", "HSE06 band edges of Ag₂SeO₄, at listed points and over the zone, in our DFT code (14 atoms): 23 s on 16 vCPUs (AMD EPYC).", "HSE06 band edges of BiOI, at listed points and over the zone, in our DFT code (6 atoms): 17 s on 16 vCPUs (Intel Xeon).", "HSE06 band edges of BiOI over the zone, without and with spin–orbit coupling, each started from r²SCAN, in our DFT code (6 atoms): 41 s on 16 vCPUs (Intel Xeon)."]}